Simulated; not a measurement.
{"formula": "PtV4S8", "space_group": "P6_3/mmc", "property": "magnetic ordering temperature, exchange couplings and magnons", "method": {"name": "r²SCAN linear response, with a classical Monte Carlo", "program": "The DFT code and UppASD 6.0.2"}, "notes": ["The spins are turned slightly, with all the electrons free to relax, and the energy is mapped on E = −Σ J e·e over pairs of unit vectors, so a positive J favours parallel spins.", "The response is on a k-mesh of 320 points, with 272 empty bands and a smearing of 0.1 eV.", "The Curie–Weiss temperature is much rougher than an ordering temperature, and can have the wrong sign where couplings compete.", "A coupling's neighbours are the number of such pairs that an atom of its first site has, on average.", "An element's sites are numbered as they come in the structure.", "The values leave out spin–orbit coupling.", "The remaining notes are on the crystal's structure and ground state.", "Without a U, r²SCAN can turn an insulating sulfide or selenide with moments into a metal, as r²SCAN did GaV₄S₈ in our tests, though most such metals had no gap in HSE06 either.", "r²SCAN can give a metal moments that are too large, or that the real one lacks, and can choose the wrong order."], "caution": "Some of these results are doubtful; see the notes after them.", "structure": {"cell": {"a": 6.422, "c": 11.978}, "sites": [["Pt", "2a", 0, 0, 0], ["V", "2b", 0, 0, 0.25], ["V", "6h", 0.4894, 0.9788, 0.25], ["S", "4f", "1/3", "2/3", 0.1222], ["S", "12k", 0.168, 0.336, 0.6308]], "relaxed_in": "r²SCAN", "starting_structure": "a guess, made by putting other elements into a known structure and scaling its cell"}, "values": {"neel_temperature_K": 122, "mean_field_temperature_K": 160, "curie_weiss_temperature_K": 40, "model_keeps_the_order": true, "magnon_bandwidth_meV": 153, "fastest_magnon_speed_km_per_s": 41, "mean_spins_within_spheres_μB": {"V1": 0.72}, "chief_couplings": [{"pair": "V1–V1", "distance_Å": 5.99, "neighbours": 2, "spins": "opposed", "J_meV": -7.09}, {"pair": "V1–V1", "distance_Å": 6.42, "neighbours": 6, "spins": "parallel", "J_meV": 4.29}, {"pair": "V1–V1", "distance_Å": 8.78, "neighbours": 12, "spins": "opposed", "J_meV": -0.11}, {"pair": "V1–V1", "distance_Å": 11.98, "neighbours": 2, "spins": "parallel", "J_meV": 0.6}]}, "ground_state": {"method": "r²SCAN", "program": "dft", "energy_above_hull_meV_per_atom": 104, "magnetic_order": "antiferromagnetic"}, "notes_on_the_results": {"notes": ["In this calculation it is a metal. The moment on V2 (0.14 μB) counts as induced, and not as a spin.", "All of one atom's couplings add up to: V1 +41.4 meV. In such a sum each counts as positive where it favours this order. The model fades them out between 7 and 14 Å, and each sum is of the faded ones, though the chief couplings are given whole. In the model, parallel spins lie 16 meV per spin above this order, with the structure held.", "In the model this order is stable against every small turn, so no spiral, canting or other order lies lower.", "Moments this small change their size as they turn, which the model leaves out, so the temperatures may be wrong by a factor of two or more.", "The magnons are from linear spin-wave theory without anisotropy. The higher magnons would be broadened by the electrons' spin flips. The model holds these small moments at a fixed size, so its magnons may be far off.", "The remaining notes are on the crystal's structure and ground state.", "Another structure of this formula, one built by analogy in space group P-1, lies 49 meV per atom below the crystal."]}, "run_times": {"this_property": ["r²SCAN single point with exchange couplings (26 atoms, 320 k-points, spin-polarised): 39 min on 32 vCPUs (Intel Xeon).", "UppASD, classical Heisenberg Monte Carlo temperature scan with the model's ground state and spin waves (2 spins and 58 couplings per cell, supercells of some thousands of spins): 26 s on 16 vCPUs (AMD EPYC).", "Together these used 21 vCPU-hours."]}}